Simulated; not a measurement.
{"material": "Fm-3m PbSe(110) on Cmc2₁ Mg₂PN₃(100)", "family": "junctions of semiconductors and insulators", "design": {"substrate": "Mg2PN3", "film": "PbSe", "fit": 1}, "method": "One abrupt interface between two stoichiometric slabs in vacuum, at 0 K, with the film strained to the substrate. Indices are on the axes of each space group's standard setting. Each crystal was relaxed beforehand in r²SCAN+rVV10 in VASP. The learned potential PET-MAD ranked its faces and endings, and with D3 chose the arrangement, and but for magnetic metals and some other magnets set the film's thinning and inner displacements and each slab's far face, which DFT holds as they are. r²SCAN+rVV10 in our DFT code (PAW, 480 eV, dipole correction) relaxed up to 6 Å on each side of the interface, and the same atoms of each slab alone, for up to three pairs of endings. The values are those of the pair with the highest work of separation less the cost of its two cuts, which is the potential's less what the bare slabs gain in DFT. Band edges are those of the unstrained bulk crystals in HSE06, plus any spin–orbit shift, lined up by the atoms' potentials in each slab's middle, and followed to the interface along any field there. The spin–orbit shifts of PbSe are HSE06's own, on that build. They're how far the whole zone's edges move, against the mean potential, when the coupling is turned on.", "check_against_measurements": {"summary": "The valence offsets were compared with published measurements on 103 pairs, whatever face was measured, and the conduction offsets on 40, many of them derived from measured gaps. They were 0.91 and 0.93 eV off (root mean square). Half of the valence offsets were within 0.38 eV, but 19 missed by over 1 eV, and the worst by 3.9 eV. Sorted afterwards, those with a face that is said to be made neutral by a partly filled plane, or with a warning of a field, did no better than predicting no change, and those with a gap of over 6 eV were about 1.2 eV off. The work and the dipole are unchecked. About a fifth of the library was added after this comparison: most of its magnets, ordered alloys and semimetals, every crystal of over 24 atoms, and those with Pr, Nd or a noble gas.", "properties": {"valence offset": {"bar": "missed, with a mean error in a change of 0.92 eV, against a bar of 0.35 and 1.76 for predicting no change", "least_change_taken_as_resolved": "0.95 eV"}, "conduction offset": {"bar": "missed, with a mean error in a change of 0.70 eV, against a bar of 0.35 and 1.42 for predicting no change", "least_change_taken_as_resolved": "0.95 eV"}}}, "known_limit": "Our DFT code often warns that a k-mesh, which is shifted off Γ, lacks the crystal's symmetry. For 107 bulk crystals with that warning, the HSE06 gaps were within 0.1 eV of VASP's. Its effect on the slabs is untested.", "warnings": ["Nothing tests how far the two crystals would react in time, or whether this interface could be grown. Other faces, endings or oxygen contents can give very different values."], "caution": "Some of these results are doubtful; see the notes after them.", "substrate": {"formula": "Mg2PN3", "space_group": "Cmc2_1", "lattice_lengths_A": [9.699, 5.637, 4.687], "face": "(100)", "cells_in_the_ending": 1, "outer_planes_before_relaxing": "Mg₂N₂, P₂N₂ at 1.6 Å, Mg₂N₂ at 3.1 Å", "on_the_relaxed_bare_face": "each element's outermost atom lies at a depth of 0.0 Å for Mg, 0.1 Å for N and 1.5 Å for P", "hse06_gap_eV": 5.15, "r2scan_rvv10_gap_without_spin_orbit_coupling_eV": 4.32, "spin_orbit_coupling_included": false, "bare_ionisation_energy_eV": 4.44, "bare_electron_affinity_eV": -0.7}, "film": {"formula": "PbSe", "space_group": "Fm-3m", "lattice_lengths_A": [6.145, 6.145, 6.145], "face": "(110)", "cells_in_the_ending": 1, "outer_planes_before_relaxing": "PbSe, PbSe at 2.2 Å", "on_the_relaxed_bare_face": "each element's outermost atom lies at a depth of 0.0 Å for Se and 0.1 Å for Pb", "note": "The lattice lengths are the unstrained crystal's, and the bare levels the strained film's.", "hse06_gap_eV": 0.15, "r2scan_rvv10_gap_without_spin_orbit_coupling_eV": 0.57, "spin_orbit_coupling_included": true, "bare_ionisation_energy_eV": 4.63, "bare_electron_affinity_eV": 4.47}, "fit": "4 cells of PbSe(110) on 4 of Mg₂PN₃(100), with [1-1-2] along [01-1], in 105.7 Å² and 280 atoms; the film is strained by +1.7% and −2.8% in the plane and −0.2% along its normal", "values": {"valence_offset_eV": 0.92, "conduction_offset_eV": -4.07, "work_of_separation_J_per_m2": 0.78, "shortest_distance_across_A": 2.38, "interface_dipole_eV": 1.11, "alignment": "straddling (type I), with the lower conduction edge in PbSe and the higher valence edge in PbSe"}, "standard_errors": {}, "definitions": {"valence_offset_eV": "The film's valence edge less the substrate's.", "conduction_offset_eV": "The film's conduction edge less the substrate's.", "work_of_separation_J_per_m2": "The energy to part the interface into two relaxed slabs, with the film still strained.", "shortest_distance_across_A": "The shortest distance between an atom of the substrate and one of the film.", "interface_dipole_eV": "How far joining raises the film's levels against the substrate's, from where a common vacuum level puts them."}, "search": ["the learned potential PET-MAD, with D3's dispersion, relaxed 32 placings, and has a work of separation of 0.78 J/m² for this one", "Mg₂PN₃ ends, before relaxing and in one cell of its face, in Mg₂N₂, P₂N₂ at 1.6 Å, Mg₂N₂ at 3.1 Å", "PbSe ends, before relaxing and in one cell of its face, in PbSe, PbSe at 2.2 Å"], "other_endings": [], "bonding": "shortest distance across 2.38 Å (Pb–N, the film's atom first); contacts within 1.17 times their covalent radii and 0.7 Å of both atoms' shortest: Pb–N 1.9 per nm² at 2.38–2.39 Å, Se–Mg 5.7 per nm² at 2.59–3.01 Å, Pb–Mg 0.9 per nm² at 3.32 Å", "structure": {"cell_A": [[4.687, 5.637, 0.0], [-9.373, 11.274, 0.0], [0.0, 0.0, 56.0]], "symbols": "Mg Mg N N P P N N N N Mg Mg Mg Mg N N P P N N N N Mg Mg Mg Mg N N P P N N N N Mg Mg Mg Mg N N P P N N N N Mg Mg Mg Mg N N P P N N N N Mg Mg Mg Mg N N P P N N N N Mg Mg Mg Mg N N P P N N N N Mg Mg Mg Mg N N P P N N N N Mg Mg Mg Mg N N P P N N N N Mg Mg Mg Mg N N P P N N N N Mg Mg Mg Mg N N P P N N N N Mg Mg Mg Mg N N P P N N N N Mg Mg Mg Mg N N P P N N N N Mg Mg Mg Mg N N P P N N N N Mg Mg Mg Mg N N P P N N N N Mg Mg Mg Mg N N P P N N N N Mg Mg Pb Se Pb Se Pb Se Pb Se Pb Se Pb Se Pb Se Pb Se Pb Se Pb Se Pb Se Pb Se Pb Se Pb Se Pb Se Pb Se Pb Se Pb Se Pb Se Pb Se Pb Se Pb Se Pb Se Pb Se Pb Se Pb Se Pb Se Pb Se Pb Se Pb Se Pb Se Pb Se Pb Se Pb Se Pb Se Pb Se Pb Se Pb Se Pb Se Pb Se Pb Se Pb Se Pb Se Pb Se", "substrate_atoms": 192, "positions_from_the_learned_potential_A": [[-2.31, 7.53, 7.17], [0.04, 9.38, 7.17], [-0.22, 7.37, 7.27], [-2.56, 9.55, 7.27], [-2.24, 10.34, 8.64], [-4.58, 6.57, 8.64], [-0.57, 10.66, 8.66], [-2.92, 6.25, 8.66], [-2.58, 9.56, 10.03], [-0.23, 7.35, 10.03], [-0.01, 9.4, 10.25], [-2.35, 7.51, 10.26], [-2.35, 10.34, 11.93], [-0.01, 6.57, 11.93], [-0.24, 10.16, 12.15], [-2.58, 6.75, 12.15], [-2.24, 7.54, 13.51], [-4.59, 9.37, 13.51], [-0.58, 7.84, 13.51], [-2.92, 9.08, 13.51], [-2.58, 6.75, 14.88], [-0.24, 10.16, 14.88], [-0.01, 6.57, 15.1], [-2.35, 10.34, 15.1], [-2.35, 7.52, 16.78], [-0.01, 9.39, 16.78], [-0.24, 7.35, 17.0], [-2.58, 9.56, 17.0], [-2.24, 10.36, 18.36], [-4.59, 6.55, 18.36], [-0.58, 10.65, 18.36], [-2.92, 6.26, 18.36], [-2.58, 9.56, 19.73], [-0.24, 7.35, 19.73], [-0.02, 9.41, 19.98], [-2.34, 7.53, 19.92], [-2.38, 10.38, 21.67], [0.0, 6.56, 21.64], [-0.26, 10.22, 21.9], [-2.58, 6.8, 21.8], [-2.25, 7.56, 23.2], [-4.6, 9.41, 23.25], [-0.58, 7.86, 23.19], [-2.93, 9.11, 23.28], [-2.57, 6.7, 24.51], [-0.06, 10.1, 24.66], [-0.16, 6.6, 24.82], [-2.12, 10.22, 24.86], [-2.31, 13.17, 7.17], [-4.65, 9.38, 7.17], [-4.9, 7.37, 7.27], [-7.24, 9.55, 7.27], [-6.93, 10.34, 8.64], [-4.58, 12.21, 8.64], [-5.26, 10.66, 8.66], [-2.92, 11.89, 8.66], [-7.26, 9.56, 10.03], [-4.92, 7.35, 10.03], [-4.7, 9.4, 10.25], [-2.35, 13.15, 10.26], [-7.04, 10.34, 11.93], [-4.69, 6.57, 11.93], [-4.92, 10.16, 12.15], [-2.58, 12.38, 12.15], [-2.24, 13.18, 13.51], [-4.59, 15.01, 13.51], [-5.27, 7.84, 13.51], [-2.92, 14.71, 13.51], [-2.58, 12.38, 14.88], [-4.92, 10.16, 14.88], [-4.69, 6.57, 15.1], [-7.04, 10.34, 15.1], [-2.35, 13.16, 16.78], [-4.69, 9.39, 16.78], [-4.92, 7.35, 17.0], [-7.27, 9.56, 17.0], [-6.93, 10.36, 18.36], [-4.59, 12.19, 18.36], [-5.27, 10.65, 18.36], [-2.92, 11.89, 18.36], [-7.27, 9.56, 19.73], [-4.92, 7.35, 19.73], [-4.7, 9.41, 19.97], [-2.35, 13.16, 19.93], [-7.06, 10.27, 21.68], [-4.68, 6.61, 21.6], [-4.91, 10.21, 21.88], [-2.6, 12.44, 21.81], [-2.22, 13.15, 23.21], [-4.64, 15.0, 23.25], [-5.25, 7.88, 23.18], [-2.96, 14.67, 23.33], [-2.38, 12.2, 24.49], [-5.06, 10.2, 24.62], [-4.66, 6.49, 24.59], [-7.3, 10.36, 24.9], [-6.99, 13.17, 7.17], [-4.65, 15.02, 7.17], [-4.9, 13.0, 7.27], [2.13, 3.91, 7.27], [2.45, 4.71, 8.64], [0.1, 0.93, 8.64], [4.11, 5.02, 8.66], [-7.6, 11.89, 8.66], [2.11, 3.92, 10.03], [-4.92, 12.99, 10.03], [-4.7, 15.04, 10.25], [-7.04, 13.15, 10.26], [2.34, 4.7, 11.93], [-4.69, 12.21, 11.93], [-4.92, 15.8, 12.15], [-7.27, 12.38, 12.15], [-6.93, 13.18, 13.51], [0.1, 3.73, 13.51], [-5.27, 13.47, 13.51], [1.76, 3.44, 13.51], [-7.27, 12.38, 14.88], [-4.92, 15.8, 14.88], [-4.69, 12.21, 15.1], [2.34, 4.7, 15.1], [-7.04, 13.16, 16.78], [-4.69, 15.03, 16.78], [-4.92, 12.98, 17.0], [2.11, 3.93, 17.0], [2.44, 4.72, 18.36], [0.1, 0.91, 18.36], [4.11, 5.02, 18.36], [-7.61, 11.89, 18.36], [2.11, 3.93, 19.73], [-4.92, 12.98, 19.73], [-4.68, 15.01, 19.92], [-7.05, 13.13, 19.98], [2.36, 4.67, 21.59], [-4.73, 12.25, 21.67], [-4.9, 15.7, 21.81], [-7.25, 12.32, 21.9], [-6.96, 13.14, 23.27], [0.1, 3.73, 23.17], [-5.29, 13.43, 23.35], [1.76, 3.4, 23.14], [-7.42, 12.42, 24.65], [-5.04, 15.92, 24.5], [-4.4, 12.2, 24.9], [2.21, 4.81, 24.58], [2.38, 7.53, 7.17], [0.04, 3.74, 7.17], [-0.22, 1.73, 7.27], [-2.56, 3.91, 7.27], [-2.24, 4.71, 8.64], [0.1, 6.57, 8.64], [-0.57, 5.02, 8.66], [1.77, 6.25, 8.66], [-2.58, 3.92, 10.03], [-0.23, 1.71, 10.03], [-0.01, 3.76, 10.25], [2.33, 7.51, 10.26], [-2.35, 4.7, 11.93], [-0.01, 0.94, 11.93], [-0.24, 4.53, 12.15], [2.11, 6.75, 12.15], [2.44, 7.54, 13.51], [0.1, 9.37, 13.51], [-0.58, 2.2, 13.51], [1.76, 9.08, 13.51], [2.11, 6.75, 14.88], [-0.24, 4.53, 14.88], [-0.01, 0.94, 15.1], [-2.35, 4.7, 15.1], [2.34, 7.52, 16.78], [-0.01, 3.75, 16.78], [-0.24, 1.71, 17.0], [-2.58, 3.93, 17.0], [-2.24, 4.72, 18.36], [0.1, 6.55, 18.36], [-0.58, 5.02, 18.36], [1.76, 6.26, 18.36], [-2.58, 3.93, 19.73], [-0.24, 1.71, 19.73], [-0.01, 3.75, 19.93], [2.34, 7.51, 19.97], [-2.33, 4.75, 21.61], [-0.02, 0.88, 21.66], [-0.24, 4.52, 21.79], [2.12, 6.69, 21.87], [2.43, 7.55, 23.22], [0.15, 9.38, 23.23], [-0.6, 2.2, 23.19], [1.8, 9.09, 23.13], [2.04, 6.83, 24.62], [-0.15, 4.57, 24.51], [-0.2, 1.02, 24.86], [-2.27, 4.67, 24.79], [-5.4, 9.18, 48.78], [-2.45, 9.88, 48.83], [-3.04, 12.0, 46.91], [-5.97, 11.3, 46.87], [-5.39, 9.18, 44.49], [-2.44, 9.89, 44.5], [-3.04, 12.0, 42.43], [-5.97, 11.29, 42.43], [-5.38, 9.18, 40.26], [-2.45, 9.88, 40.26], [-3.04, 12.0, 38.09], [-5.97, 11.29, 38.09], [-5.38, 9.18, 35.92], [-2.45, 9.88, 35.92], [-3.04, 12.0, 33.75], [-5.97, 11.29, 33.75], [-5.37, 9.09, 31.68], [-2.49, 9.89, 31.63], [-3.22, 12.14, 29.04], [-5.98, 11.26, 27.95], [-5.06, 8.9, 26.64], [-2.44, 9.83, 27.4], [-6.58, 13.41, 48.78], [-3.62, 14.11, 48.83], [-4.21, 16.22, 46.91], [2.23, 4.25, 46.87], [-6.56, 13.41, 44.49], [-3.62, 14.11, 44.5], [-4.21, 16.23, 42.43], [2.23, 4.25, 42.43], [-6.55, 13.41, 40.26], [-3.63, 14.11, 40.26], [-4.21, 16.23, 38.09], [2.23, 4.25, 38.09], [-6.55, 13.41, 35.92], [-3.63, 14.11, 35.92], [-4.21, 16.23, 33.75], [2.23, 4.25, 33.75], [-6.57, 13.5, 31.69], [-3.62, 14.12, 31.6], [-4.05, 16.08, 29.06], [2.32, 4.32, 29.49], [-6.88, 13.64, 26.64], [-3.62, 14.11, 26.91], [1.62, 6.37, 48.78], [-0.11, 1.43, 48.83], [-0.7, 3.54, 46.91], [1.06, 8.48, 46.87], [1.64, 6.36, 44.49], [-0.1, 1.43, 44.5], [-0.7, 3.54, 42.43], [1.06, 8.48, 42.43], [1.65, 6.36, 40.26], [-0.11, 1.43, 40.26], [-0.7, 3.54, 38.09], [1.06, 8.48, 38.09], [1.65, 6.36, 35.92], [-0.11, 1.43, 35.92], [-0.7, 3.54, 33.75], [1.06, 8.48, 33.75], [1.73, 6.36, 31.64], [-0.07, 1.42, 31.63], [-0.61, 3.66, 29.45], [1.06, 8.47, 29.41], [1.75, 6.4, 27.55], [-0.15, 1.5, 27.44], [0.45, 10.59, 48.78], [-1.28, 5.66, 48.83], [-1.87, 7.77, 46.91], [-4.8, 7.07, 46.87], [0.47, 10.59, 44.49], [-1.27, 5.66, 44.5], [-1.87, 7.77, 42.43], [-4.8, 7.07, 42.43], [0.48, 10.59, 40.26], [-1.28, 5.66, 40.26], [-1.87, 7.77, 38.09], [-4.8, 7.07, 38.09], [0.48, 10.59, 35.92], [-1.28, 5.66, 35.92], [-1.87, 7.77, 33.75], [-4.8, 7.07, 33.75], [0.39, 10.59, 31.65], [-1.28, 5.67, 31.66], [-1.96, 7.67, 29.44], [-4.9, 7.0, 29.5], [0.4, 10.57, 27.56], [-1.29, 5.66, 27.37]], "relaxed_positions_A": [[-2.31, 7.53, 7.17], [0.04, 9.38, 7.17], [-0.22, 7.37, 7.27], [-2.56, 9.55, 7.27], [-2.24, 10.34, 8.64], [-4.58, 6.57, 8.64], [-0.57, 10.66, 8.66], [-2.92, 6.25, 8.66], [-2.58, 9.56, 10.03], [-0.23, 7.35, 10.03], [-0.01, 9.4, 10.25], [-2.35, 7.51, 10.26], [-2.35, 10.34, 11.93], [-0.01, 6.57, 11.93], [-0.24, 10.16, 12.15], [-2.58, 6.75, 12.15], [-2.24, 7.54, 13.51], [-4.59, 9.37, 13.51], [-0.58, 7.84, 13.51], [-2.92, 9.08, 13.51], [-2.58, 6.75, 14.88], [-0.24, 10.16, 14.88], [-0.01, 6.57, 15.1], [-2.35, 10.34, 15.1], [-2.35, 7.52, 16.78], [-0.01, 9.39, 16.78], [-0.24, 7.35, 17.0], [-2.58, 9.56, 17.0], [-2.24, 10.36, 18.36], [-4.59, 6.55, 18.36], [-0.58, 10.65, 18.36], [-2.92, 6.26, 18.36], [-2.58, 9.56, 19.73], [-0.24, 7.35, 19.73], [-0.02, 9.41, 19.98], [-2.34, 7.54, 19.92], [-2.38, 10.37, 21.67], [-0.0, 6.56, 21.63], [-0.25, 10.22, 21.92], [-2.58, 6.81, 21.81], [-2.25, 7.56, 23.21], [-4.6, 9.4, 23.26], [-0.58, 7.86, 23.2], [-2.93, 9.11, 23.3], [-2.57, 6.7, 24.52], [-0.06, 10.08, 24.69], [-0.15, 6.6, 24.82], [-2.12, 10.22, 24.88], [-2.31, 13.17, 7.17], [-4.65, 9.38, 7.17], [-4.9, 7.37, 7.27], [-7.24, 9.55, 7.27], [-6.93, 10.34, 8.64], [-4.58, 12.21, 8.64], [-5.26, 10.66, 8.66], [-2.92, 11.89, 8.66], [-7.26, 9.56, 10.03], [-4.92, 7.35, 10.03], [-4.7, 9.4, 10.25], [-2.35, 13.15, 10.26], [-7.04, 10.34, 11.93], [-4.69, 6.57, 11.93], [-4.92, 10.16, 12.15], [-2.58, 12.38, 12.15], [-2.24, 13.18, 13.51], [-4.59, 15.01, 13.51], [-5.27, 7.84, 13.51], [-2.92, 14.71, 13.51], [-2.58, 12.38, 14.88], [-4.92, 10.16, 14.88], [-4.69, 6.57, 15.1], [-7.04, 10.34, 15.1], [-2.35, 13.16, 16.78], [-4.69, 9.39, 16.78], [-4.92, 7.35, 17.0], [-7.27, 9.56, 17.0], [-6.93, 10.36, 18.36], [-4.59, 12.19, 18.36], [-5.27, 10.65, 18.36], [-2.92, 11.89, 18.36], [-7.27, 9.56, 19.73], [-4.92, 7.35, 19.73], [-4.7, 9.41, 19.97], [-2.36, 13.16, 19.93], [-7.07, 10.27, 21.67], [-4.68, 6.61, 21.6], [-4.91, 10.2, 21.89], [-2.6, 12.44, 21.82], [-2.22, 13.15, 23.22], [-4.63, 14.99, 23.25], [-5.25, 7.87, 23.19], [-2.96, 14.67, 23.33], [-2.38, 12.2, 24.51], [-5.06, 10.19, 24.64], [-4.65, 6.47, 24.59], [-7.3, 10.37, 24.87], [-6.99, 13.17, 7.17], [-4.65, 15.02, 7.17], [-4.9, 13.0, 7.27], [2.13, 3.91, 7.27], [2.45, 4.71, 8.64], [0.1, 0.93, 8.64], [4.11, 5.02, 8.66], [-7.6, 11.89, 8.66], [2.11, 3.92, 10.03], [-4.92, 12.99, 10.03], [-4.7, 15.04, 10.25], [-7.04, 13.15, 10.26], [2.34, 4.7, 11.93], [-4.69, 12.21, 11.93], [-4.92, 15.8, 12.15], [-7.27, 12.38, 12.15], [-6.93, 13.18, 13.51], [0.1, 3.73, 13.51], [-5.27, 13.47, 13.51], [1.76, 3.44, 13.51], [-7.27, 12.38, 14.88], [-4.92, 15.8, 14.88], [-4.69, 12.21, 15.1], [2.34, 4.7, 15.1], [-7.04, 13.16, 16.78], [-4.69, 15.03, 16.78], [-4.92, 12.98, 17.0], [2.11, 3.93, 17.0], [2.44, 4.72, 18.36], [0.1, 0.91, 18.36], [4.11, 5.02, 18.36], [-7.61, 11.89, 18.36], [2.11, 3.93, 19.73], [-4.92, 12.98, 19.73], [-4.68, 15.01, 19.92], [-7.05, 13.14, 19.98], [2.36, 4.67, 21.59], [-4.72, 12.25, 21.66], [-4.9, 15.71, 21.82], [-7.25, 12.32, 21.91], [-6.95, 13.15, 23.27], [0.11, 3.73, 23.18], [-5.28, 13.42, 23.36], [1.77, 3.41, 23.14], [-7.41, 12.43, 24.67], [-5.03, 15.92, 24.51], [-4.41, 12.18, 24.88], [2.22, 4.82, 24.58], [2.38, 7.53, 7.17], [0.04, 3.74, 7.17], [-0.22, 1.73, 7.27], [-2.56, 3.91, 7.27], [-2.24, 4.71, 8.64], [0.1, 6.57, 8.64], [-0.57, 5.02, 8.66], [1.77, 6.25, 8.66], [-2.58, 3.92, 10.03], [-0.23, 1.71, 10.03], [-0.01, 3.76, 10.25], [2.33, 7.51, 10.26], [-2.35, 4.7, 11.93], [-0.01, 0.94, 11.93], [-0.24, 4.53, 12.15], [2.11, 6.75, 12.15], [2.44, 7.54, 13.51], [0.1, 9.37, 13.51], [-0.58, 2.2, 13.51], [1.76, 9.08, 13.51], [2.11, 6.75, 14.88], [-0.24, 4.53, 14.88], [-0.01, 0.94, 15.1], [-2.35, 4.7, 15.1], [2.34, 7.52, 16.78], [-0.01, 3.75, 16.78], [-0.24, 1.71, 17.0], [-2.58, 3.93, 17.0], [-2.24, 4.72, 18.36], [0.1, 6.55, 18.36], [-0.58, 5.02, 18.36], [1.76, 6.26, 18.36], [-2.58, 3.93, 19.73], [-0.24, 1.71, 19.73], [-0.01, 3.75, 19.93], [2.33, 7.52, 19.97], [-2.33, 4.74, 21.61], [-0.02, 0.89, 21.66], [-0.24, 4.52, 21.81], [2.12, 6.7, 21.89], [2.44, 7.56, 23.23], [0.15, 9.37, 23.25], [-0.59, 2.2, 23.21], [1.8, 9.09, 23.15], [2.05, 6.85, 24.65], [-0.13, 4.57, 24.53], [-0.19, 1.01, 24.88], [-2.24, 4.67, 24.8], [-5.41, 9.19, 48.79], [-2.45, 9.89, 48.84], [-3.04, 12.0, 46.92], [-5.98, 11.3, 46.88], [-5.39, 9.18, 44.5], [-2.45, 9.89, 44.5], [-3.04, 12.0, 42.43], [-5.97, 11.3, 42.43], [-5.38, 9.18, 40.26], [-2.45, 9.89, 40.26], [-3.04, 12.0, 38.09], [-5.97, 11.3, 38.09], [-5.38, 9.18, 35.93], [-2.45, 9.89, 35.93], [-3.04, 12.0, 33.76], [-5.97, 11.3, 33.76], [-5.36, 9.08, 31.68], [-2.49, 9.89, 31.65], [-3.22, 12.13, 29.09], [-5.97, 11.26, 28.04], [-5.11, 8.9, 26.65], [-2.45, 9.85, 27.43], [-6.58, 13.41, 48.79], [-3.62, 14.11, 48.84], [-4.21, 16.23, 46.92], [2.23, 4.26, 46.88], [-6.56, 13.41, 44.5], [-3.62, 14.12, 44.5], [-4.21, 16.23, 42.43], [2.23, 4.25, 42.43], [-6.56, 13.41, 40.26], [-3.63, 14.12, 40.26], [-4.21, 16.23, 38.09], [2.23, 4.25, 38.09], [-6.56, 13.41, 35.93], [-3.63, 14.12, 35.93], [-4.21, 16.23, 33.76], [2.23, 4.25, 33.76], [-6.58, 13.51, 31.69], [-3.63, 14.11, 31.64], [-4.03, 16.09, 29.1], [2.32, 4.32, 29.5], [-6.87, 13.63, 26.65], [-3.62, 14.11, 26.97], [1.62, 6.37, 48.79], [-0.11, 1.43, 48.84], [-0.7, 3.54, 46.92], [1.05, 8.48, 46.88], [1.64, 6.37, 44.5], [-0.1, 1.43, 44.5], [-0.7, 3.55, 42.43], [1.06, 8.48, 42.43], [1.65, 6.36, 40.26], [-0.11, 1.43, 40.26], [-0.7, 3.55, 38.09], [1.06, 8.48, 38.09], [1.65, 6.36, 35.93], [-0.11, 1.43, 35.93], [-0.7, 3.55, 33.76], [1.06, 8.48, 33.76], [1.72, 6.36, 31.65], [-0.08, 1.43, 31.65], [-0.6, 3.65, 29.46], [1.06, 8.48, 29.41], [1.73, 6.4, 27.55], [-0.14, 1.47, 27.46], [0.45, 10.6, 48.79], [-1.28, 5.66, 48.84], [-1.87, 7.77, 46.92], [-4.8, 7.07, 46.88], [0.47, 10.59, 44.5], [-1.27, 5.66, 44.5], [-1.87, 7.77, 42.43], [-4.8, 7.07, 42.43], [0.47, 10.59, 40.26], [-1.28, 5.66, 40.26], [-1.87, 7.77, 38.09], [-4.8, 7.07, 38.09], [0.47, 10.59, 35.93], [-1.28, 5.66, 35.93], [-1.87, 7.77, 33.76], [-4.8, 7.07, 33.76], [0.41, 10.6, 31.65], [-1.29, 5.66, 31.67], [-1.97, 7.69, 29.45], [-4.89, 6.99, 29.51], [0.41, 10.55, 27.54], [-1.28, 5.67, 27.41]], "largest_force_eV_per_A": 0.052}, "notes_on_the_results": {"warnings": ["Spin–orbit coupling may close or invert PbSe's gap, so its edges may be out by a few tenths of an eV.", "The joined cell has rearranged, moving an atom of Se in PbSe by 1.4 Å, and another search could end elsewhere.", "The comparison with measurements had no search of the whole zone, and took every spin–orbit shift from r²SCAN, so it doesn't test how the edges of PbSe are found here."]}, "run_times": ["structure search with the learned potential PET-MAD and D3 (280 atoms): 651 s on 16 vCPUs (AMD EPYC).", "r²SCAN+rVV10 potentials and edges of a bulk crystal in our DFT code, 2 runs (2 to 12 atoms): 4 to 14 s each on 16 vCPUs (AMD EPYC, Intel Xeon).", "HSE06 band edges of a bulk crystal in our DFT code, 2 runs (2 to 12 atoms): 6 to 14 s each on 16 vCPUs (AMD EPYC).", "r²SCAN+rVV10 relaxation of a slab in our DFT code, 3 runs (88 to 280 atoms): 108 to 980 s each on 16 vCPUs (AMD EPYC).", "r²SCAN+rVV10 single point of a slab in our DFT code, 3 runs (88 to 280 atoms): 84 to 651 s each on 16 vCPUs (AMD EPYC, Intel Xeon).", "HSE06 band edges of Mg₂PN₃, at listed points and over the zone, in our DFT code (12 atoms): 14 s on 16 vCPUs (AMD EPYC).", "HSE06 band edges of PbSe, at listed points and over the zone, in our DFT code (2 atoms): 9 s on 16 vCPUs (Intel Xeon).", "HSE06 band edges of PbSe over the zone, without and with spin–orbit coupling, each started from r²SCAN, in our DFT code (2 atoms): 41 s on 16 vCPUs (Intel Xeon)."]}